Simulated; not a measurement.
{"material": "P-3m1 HfS₂(0001) on P4/nmm SnO(001)", "family": "junctions of semiconductors and insulators", "design": {"substrate": "SnO", "film": "HfS2", "fit": 1}, "method": "One abrupt interface between two stoichiometric slabs in vacuum, at 0 K, with the film strained to the substrate. Indices are on the axes of each space group's standard setting. Each crystal was relaxed beforehand in r²SCAN+rVV10 in VASP. The learned potential PET-MAD ranked its faces and endings, and with D3 chose the arrangement, and but for magnetic metals and some other magnets set the film's thinning and inner displacements and each slab's far face, which DFT holds as they are. r²SCAN+rVV10 in our DFT code (PAW, 480 eV, dipole correction) relaxed up to 6 Å on each side of the interface, and the same atoms of each slab alone, for up to three pairs of endings. The values are those of the pair with the highest work of separation less the cost of its two cuts, which is the potential's less what the bare slabs gain in DFT. Band edges are those of the unstrained bulk crystals in HSE06, plus any spin–orbit shift from r²SCAN in VASP, lined up by the atoms' potentials in each slab's middle, and followed to the interface along any field there.", "check_against_measurements": {"summary": "The valence offsets were compared with published measurements on 103 pairs, whatever face was measured, and the conduction offsets on 40, many of them derived from measured gaps. They were 0.91 and 0.93 eV off (root mean square). Half of the valence offsets were within 0.38 eV, but 19 missed by over 1 eV, and the worst by 3.9 eV. Sorted afterwards, those with a face that is said to be made neutral by a partly filled plane, or with a warning of a field, did no better than predicting no change, and those with a gap of over 6 eV were about 1.2 eV off. The work and the dipole are unchecked. About a fifth of the library was added after this comparison: most of its magnets, ordered alloys and semimetals, every crystal of over 24 atoms, and those with Pr, Nd or a noble gas.", "properties": {"valence offset": {"bar": "missed, with a mean error in a change of 0.92 eV, against a bar of 0.35 and 1.76 for predicting no change", "least_change_taken_as_resolved": "0.95 eV"}, "conduction offset": {"bar": "missed, with a mean error in a change of 0.70 eV, against a bar of 0.35 and 1.42 for predicting no change", "least_change_taken_as_resolved": "0.95 eV"}}}, "warnings": ["Nothing tests how far the two crystals would react in time, or whether this interface could be grown. Other faces, endings or oxygen contents can give very different values."], "caution": "Some of these results are doubtful; see the notes after them.", "substrate": {"formula": "SnO", "space_group": "P4/nmm", "lattice_lengths_A": [3.797, 3.797, 4.771], "face": "(001)", "cells_in_the_ending": 1, "outer_planes_before_relaxing": "Sn, O₂ at 1.2 Å, Sn at 2.3 Å", "on_the_relaxed_bare_face": "each element's outermost atom lies at a depth of 0.0 Å for Sn and 1.2 Å for O", "hse06_gap_eV": 0.24, "r2scan_rvv10_gap_without_spin_orbit_coupling_eV": -0.01, "spin_orbit_coupling_included": true, "bare_ionisation_energy_eV": 4.37, "bare_electron_affinity_eV": 4.12}, "film": {"formula": "HfS2", "space_group": "P-3m1", "lattice_lengths_A": [3.63, 3.63, 5.885], "face": "(0001)", "cells_in_the_ending": 1, "outer_planes_before_relaxing": "S, Hf at 1.4 Å, S at 2.9 Å", "on_the_relaxed_bare_face": "each element's outermost atom lies at a depth of 0.0 Å for S and 1.4 Å for Hf", "note": "The lattice lengths are the unstrained crystal's, and the bare levels the strained film's.", "hse06_gap_eV": 1.85, "r2scan_rvv10_gap_without_spin_orbit_coupling_eV": 1.33, "spin_orbit_coupling_included": true, "bare_ionisation_energy_eV": 6.92, "bare_electron_affinity_eV": 5.08}, "fit": "6 cells of HfS₂(0001) on 5 of SnO(001), with [11-20] along [100], in 72.1 Å² and 172 atoms; the film is strained by +4.6% and +0.7% in the plane and −1.6% along its normal", "values": {"valence_offset_eV": -1.65, "conduction_offset_eV": -0.04, "work_of_separation_J_per_m2": 0.23, "shortest_distance_across_A": 3.67, "interface_dipole_eV": 0.91, "alignment": "between types I and II, as the two conduction edges are nearly level"}, "standard_errors": {"valence_offset_eV": 0.2, "conduction_offset_eV": 0.2, "interface_dipole_eV": 0.2}, "definitions": {"valence_offset_eV": "The film's valence edge less the substrate's.", "conduction_offset_eV": "The film's conduction edge less the substrate's.", "work_of_separation_J_per_m2": "The energy to part the interface into two relaxed slabs, with the film still strained.", "shortest_distance_across_A": "The shortest distance between an atom of the substrate and one of the film.", "interface_dipole_eV": "How far joining raises the film's levels against the substrate's, from where a common vacuum level puts them.", "standard_errors": "Rough allowances for tied endings, a field in a slab, charge in r²SCAN's bands or a semimetal's gap on the k-mesh. They aren't statistical, and leave out the method's own error."}, "search": ["the learned potential PET-MAD, with D3's dispersion, relaxed 32 placings, and has a work of separation of 0.26 J/m² for this one", "SnO ends, before relaxing and in one cell of its face, in Sn, O₂ at 1.2 Å, Sn at 2.3 Å", "HfS₂ ends, before relaxing and in one cell of its face, in S, Hf at 1.4 Å, S at 2.9 Å"], "other_endings": [], "bonding": "shortest distance across 3.67 Å (S–Sn, the film's atom first); contacts within 1.17 times their covalent radii and 0.7 Å of both atoms' shortest: none", "structure": {"cell_A": [[3.797, 0.0, 0.0], [0.0, 18.986, 0.0], [0.0, 0.0, 60.48]], "symbols": "Sn O O Sn Sn O O Sn Sn O O Sn Sn O O Sn Sn O O Sn Sn O O Sn Sn O O Sn Sn O O Sn Sn O O Sn Sn O O Sn Sn O O Sn Sn O O Sn Sn O O Sn Sn O O Sn Sn O O Sn Sn O O Sn Sn O O Sn Sn O O Sn Sn O O Sn Sn O O Sn Sn O O Sn Sn O O Sn Sn O O Sn Sn O O Sn Sn O O Sn S Hf S S Hf S S Hf S S Hf S S Hf S S Hf S S Hf S S Hf S S Hf S S Hf S S Hf S S Hf S S Hf S S Hf S S Hf S S Hf S S Hf S S Hf S S Hf S S Hf S S Hf S S Hf S S Hf S S Hf S", "substrate_atoms": 100, "positions_from_the_learned_potential_A": [[3.79, 1.9, 7.61], [3.79, 0.0, 8.78], [1.89, 1.9, 8.78], [1.89, 0.0, 9.93], [0.0, 1.9, 12.52], [0.0, 0.0, 13.67], [1.9, 1.9, 13.67], [1.9, 0.0, 14.82], [0.0, 1.9, 17.29], [0.0, 0.0, 18.44], [1.9, 1.9, 18.44], [1.9, 0.0, 19.59], [0.0, 1.9, 22.06], [0.0, 0.0, 23.21], [1.9, 1.9, 23.21], [1.9, 0.0, 24.37], [0.01, 1.87, 26.94], [0.01, 18.97, 28.12], [1.9, 1.88, 28.07], [1.91, 18.98, 29.29], [3.79, 5.7, 7.61], [3.79, 3.8, 8.78], [1.89, 5.7, 8.78], [1.89, 3.8, 9.93], [0.0, 5.7, 12.52], [0.0, 3.8, 13.67], [1.9, 5.7, 13.67], [1.9, 3.8, 14.82], [0.0, 5.7, 17.29], [0.0, 3.8, 18.44], [1.9, 5.7, 18.44], [1.9, 3.8, 19.59], [0.0, 5.7, 22.06], [0.0, 3.8, 23.21], [1.9, 5.7, 23.21], [1.9, 3.8, 24.37], [0.01, 5.72, 26.94], [0.01, 3.8, 28.03], [1.9, 5.7, 28.06], [1.91, 3.79, 29.22], [3.79, 9.5, 7.61], [3.79, 7.6, 8.78], [1.89, 9.5, 8.78], [1.89, 7.6, 9.93], [0.0, 9.49, 12.52], [0.0, 7.59, 13.67], [1.9, 9.49, 13.67], [1.9, 7.59, 14.82], [0.0, 9.49, 17.29], [0.0, 7.59, 18.44], [1.9, 9.49, 18.44], [1.9, 7.59, 19.59], [0.0, 9.49, 22.06], [0.0, 7.59, 23.21], [1.9, 9.49, 23.21], [1.9, 7.59, 24.37], [0.0, 9.5, 26.98], [0.0, 7.6, 28.1], [1.9, 9.5, 28.12], [1.9, 7.6, 29.29], [3.79, 13.29, 7.61], [3.79, 11.4, 8.78], [1.89, 13.29, 8.78], [1.89, 11.4, 9.93], [0.0, 13.29, 12.52], [0.0, 11.39, 13.67], [1.9, 13.29, 13.67], [1.9, 11.39, 14.82], [0.0, 13.29, 17.29], [0.0, 11.39, 18.44], [1.9, 13.29, 18.44], [1.9, 11.39, 19.59], [0.0, 13.29, 22.06], [0.0, 11.39, 23.21], [1.9, 13.29, 23.21], [1.9, 11.39, 24.37], [0.0, 13.3, 26.92], [0.0, 11.41, 28.06], [1.9, 13.29, 28.03], [1.9, 11.43, 29.25], [3.79, 17.09, 7.61], [3.79, 15.19, 8.78], [1.89, 17.09, 8.78], [1.89, 15.19, 9.93], [0.0, 17.09, 12.52], [0.0, 15.19, 13.67], [1.9, 17.09, 13.67], [1.9, 15.19, 14.82], [0.0, 17.09, 17.29], [0.0, 15.19, 18.44], [1.9, 17.09, 18.44], [1.9, 15.19, 19.59], [0.0, 17.09, 22.06], [0.0, 15.19, 23.21], [1.9, 17.09, 23.21], [1.9, 15.19, 24.37], [0.01, 17.07, 26.99], [0.01, 15.17, 28.09], [1.91, 17.07, 28.13], [1.91, 15.14, 29.28], [1.99, 1.84, 52.87], [0.09, 2.87, 51.48], [0.09, 0.75, 50.09], [1.99, 1.78, 47.07], [0.09, 2.82, 45.68], [0.09, 0.7, 44.29], [1.99, 1.78, 41.28], [0.09, 2.82, 39.89], [0.09, 0.7, 38.5], [1.98, 1.68, 35.58], [0.08, 2.74, 34.22], [0.08, 0.66, 32.76], [0.09, 17.66, 52.87], [1.99, 18.7, 51.48], [1.99, 16.57, 50.09], [0.09, 17.6, 47.07], [1.99, 18.64, 45.68], [1.99, 16.52, 44.29], [0.09, 17.6, 41.28], [1.99, 18.64, 39.89], [1.99, 16.52, 38.5], [0.08, 17.5, 35.48], [1.98, 18.58, 34.14], [1.98, 16.5, 32.67], [1.99, 14.5, 52.87], [0.09, 15.53, 51.48], [0.09, 13.41, 50.09], [1.99, 14.44, 47.07], [0.09, 15.48, 45.68], [0.09, 13.35, 44.29], [1.99, 14.44, 41.28], [0.09, 15.48, 39.89], [0.09, 13.35, 38.5], [1.98, 14.36, 35.39], [0.08, 15.41, 34.02], [0.09, 13.3, 32.57], [0.09, 11.34, 52.87], [1.99, 12.37, 51.48], [1.99, 10.24, 50.09], [0.09, 11.27, 47.07], [1.99, 12.31, 45.68], [1.99, 10.19, 44.29], [0.09, 11.27, 41.28], [1.99, 12.31, 39.89], [1.99, 10.19, 38.5], [0.09, 11.25, 35.39], [1.99, 12.25, 33.98], [1.98, 10.06, 32.67], [1.99, 8.17, 52.87], [0.09, 9.2, 51.48], [0.09, 7.08, 50.09], [1.99, 8.11, 47.07], [0.09, 9.15, 45.68], [0.09, 7.02, 44.29], [1.99, 8.11, 41.28], [0.09, 9.15, 39.89], [0.09, 7.02, 38.5], [1.98, 8.07, 35.5], [0.08, 9.07, 34.1], [0.09, 6.91, 32.74], [0.09, 5.01, 52.87], [1.99, 6.04, 51.48], [1.99, 3.91, 50.09], [0.09, 4.95, 47.07], [1.99, 5.99, 45.68], [1.99, 3.86, 44.29], [0.09, 4.95, 41.28], [1.99, 5.99, 39.89], [1.99, 3.86, 38.5], [0.09, 4.89, 35.57], [1.98, 5.91, 34.18], [1.98, 3.77, 32.83]], "relaxed_positions_A": [[3.79, 1.9, 7.61], [3.79, 0.0, 8.78], [1.89, 1.9, 8.78], [1.89, 0.0, 9.93], [0.0, 1.9, 12.52], [0.0, 0.0, 13.67], [1.9, 1.9, 13.67], [1.9, 0.0, 14.82], [0.0, 1.9, 17.29], [0.0, 0.0, 18.44], [1.9, 1.9, 18.44], [1.9, 0.0, 19.59], [0.0, 1.9, 22.06], [0.0, 0.0, 23.21], [1.9, 1.9, 23.21], [1.9, 0.0, 24.37], [0.0, 1.88, 26.87], [0.0, 18.98, 28.03], [1.9, 1.89, 28.01], [1.9, 18.98, 29.2], [3.79, 5.7, 7.61], [3.79, 3.8, 8.78], [1.89, 5.7, 8.78], [1.89, 3.8, 9.93], [0.0, 5.7, 12.52], [0.0, 3.8, 13.67], [1.9, 5.7, 13.67], [1.9, 3.8, 14.82], [0.0, 5.7, 17.29], [0.0, 3.8, 18.44], [1.9, 5.7, 18.44], [1.9, 3.8, 19.59], [0.0, 5.7, 22.06], [0.0, 3.8, 23.21], [1.9, 5.7, 23.21], [1.9, 3.8, 24.37], [0.0, 5.71, 26.87], [0.0, 3.8, 27.99], [1.9, 5.71, 28.01], [1.9, 3.8, 29.15], [3.79, 9.5, 7.61], [3.79, 7.6, 8.78], [1.89, 9.5, 8.78], [1.89, 7.6, 9.93], [0.0, 9.49, 12.52], [0.0, 7.59, 13.67], [1.9, 9.49, 13.67], [1.9, 7.59, 14.82], [0.0, 9.49, 17.29], [0.0, 7.59, 18.44], [1.9, 9.49, 18.44], [1.9, 7.59, 19.59], [0.0, 9.49, 22.06], [0.0, 7.59, 23.21], [1.9, 9.49, 23.21], [1.9, 7.59, 24.37], [0.0, 9.49, 26.89], [0.0, 7.6, 28.04], [1.9, 9.5, 28.03], [1.9, 7.6, 29.2], [3.79, 13.29, 7.61], [3.79, 11.4, 8.78], [1.89, 13.29, 8.78], [1.89, 11.4, 9.93], [0.0, 13.29, 12.52], [0.0, 11.39, 13.67], [1.9, 13.29, 13.67], [1.9, 11.39, 14.82], [0.0, 13.29, 17.29], [0.0, 11.39, 18.44], [1.9, 13.29, 18.44], [1.9, 11.39, 19.59], [0.0, 13.29, 22.06], [0.0, 11.39, 23.21], [1.9, 13.29, 23.21], [1.9, 11.39, 24.37], [0.0, 13.29, 26.85], [0.0, 11.4, 28.0], [1.9, 13.29, 27.97], [1.9, 11.42, 29.17], [3.79, 17.09, 7.61], [3.79, 15.19, 8.78], [1.89, 17.09, 8.78], [1.89, 15.19, 9.93], [0.0, 17.09, 12.52], [0.0, 15.19, 13.67], [1.9, 17.09, 13.67], [1.9, 15.19, 14.82], [0.0, 17.09, 17.29], [0.0, 15.19, 18.44], [1.9, 17.09, 18.44], [1.9, 15.19, 19.59], [0.0, 17.09, 22.06], [0.0, 15.19, 23.21], [1.9, 17.09, 23.21], [1.9, 15.19, 24.37], [0.0, 17.08, 26.89], [0.0, 15.18, 28.01], [1.9, 17.08, 28.03], [1.9, 15.16, 29.17], [1.98, 1.85, 52.89], [0.08, 2.88, 51.51], [0.08, 0.75, 50.12], [1.98, 1.78, 47.1], [0.09, 2.83, 45.71], [0.08, 0.7, 44.32], [1.98, 1.78, 41.31], [0.09, 2.83, 39.92], [0.08, 0.7, 38.53], [1.98, 1.68, 35.58], [0.08, 2.75, 34.22], [0.08, 0.66, 32.75], [0.08, 17.67, 52.89], [1.98, 18.7, 51.51], [1.98, 16.57, 50.12], [0.08, 17.61, 47.1], [1.98, 18.65, 45.71], [1.98, 16.52, 44.32], [0.08, 17.61, 41.31], [1.98, 18.65, 39.92], [1.98, 16.52, 38.53], [0.08, 17.5, 35.5], [1.98, 18.58, 34.14], [1.98, 16.49, 32.68], [1.98, 14.5, 52.89], [0.08, 15.54, 51.51], [0.08, 13.41, 50.12], [1.98, 14.44, 47.1], [0.09, 15.48, 45.71], [0.08, 13.36, 44.32], [1.98, 14.44, 41.31], [0.09, 15.48, 39.92], [0.08, 13.36, 38.53], [1.98, 14.36, 35.43], [0.08, 15.41, 34.05], [0.08, 13.29, 32.61], [0.08, 11.34, 52.89], [1.98, 12.37, 51.51], [1.98, 10.25, 50.12], [0.08, 11.28, 47.1], [1.98, 12.32, 45.71], [1.98, 10.19, 44.32], [0.08, 11.28, 41.31], [1.98, 12.32, 39.92], [1.98, 10.19, 38.53], [0.08, 11.23, 35.43], [1.98, 12.24, 34.02], [1.98, 10.07, 32.68], [1.98, 8.17, 52.89], [0.08, 9.21, 51.51], [0.08, 7.08, 50.12], [1.98, 8.11, 47.1], [0.09, 9.15, 45.71], [0.08, 7.03, 44.32], [1.98, 8.11, 41.31], [0.09, 9.15, 39.92], [0.08, 7.03, 38.53], [1.98, 8.07, 35.52], [0.08, 9.07, 34.1], [0.08, 6.91, 32.74], [0.08, 5.01, 52.89], [1.98, 6.04, 51.51], [1.98, 3.92, 50.12], [0.08, 4.95, 47.1], [1.98, 5.99, 45.71], [1.98, 3.86, 44.32], [0.08, 4.95, 41.31], [1.98, 5.99, 39.92], [1.98, 3.86, 38.53], [0.08, 4.89, 35.58], [1.98, 5.91, 34.18], [1.98, 3.77, 32.82]], "largest_force_eV_per_A": 0.015}, "notes_on_the_results": {"warnings": ["r²SCAN all but closes SnO's gap, so its edges are less sure.", "In r²SCAN's narrower gaps the two crystals' bands overlap, so charge that passes between them may make the offsets too small."]}, "run_times": ["structure search with the learned potential PET-MAD and D3 (172 atoms): 390 s on 16 vCPUs (AMD EPYC).", "r²SCAN+rVV10 potentials and edges of a bulk crystal in our DFT code, 2 runs (3 to 4 atoms): 5 to 7 s each on 16 vCPUs (AMD EPYC, Intel Xeon).", "HSE06 band edges of a bulk crystal in our DFT code, 2 runs (3 to 4 atoms): 8 s each on 16 vCPUs (AMD EPYC).", "r²SCAN+rVV10 relaxation of a slab in our DFT code, 3 runs (72 to 172 atoms): 106 to 1,679 s each on 16 vCPUs (AMD EPYC, Intel Xeon).", "r²SCAN+rVV10 single point of a slab in our DFT code, 3 runs (72 to 172 atoms): 123 to 701 s each on 16 vCPUs (Intel Xeon)."]}